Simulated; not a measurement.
{"property": "local vibrational modes of a defect", "host": "zinc-blende AlAs", "formula": "AlAs", "defect": "a vacancy of Al paired with an interstitial H", "symbol": "v_Al–H_i", "charge": "0", "space_group_of_the_host": "F-43m", "series": ["Local modes of an interstitial H paired with another defect, in zinc-blende AlAs", "Local modes of v_Al–H_i in zinc-blende AlAs, by charge", "Local modes of v_Al–H_i(0) across hosts"], "method": "Every value is calculated by DFT, and not measured, in the plane-wave PAW program VASP 6.6.1, and is in the meta-GGA r²SCAN unless it's under another method's name. The cell has 64 sites, on the lattice of r²SCAN in our DFT code, with a shifted 2×2×2 k-mesh, a cutoff of 500 eV and the PAW files Al, As_GW and H_GW. Each run began with a rough one in PBEsol. The form and spin that it starts from were the lowest at this charge in HSE06, in a search of many sites, shapes and spins in our DFT code, on an earlier build, in which this charge is stable for some Fermi levels. That leaves out states whose carrier spreads into the host's bands. Such a search misses a lower form in about 4% of cases. r²SCAN relaxed that start, and moved the light atom (H#1) by ±0.02 Å along three axes. The other force constants began as the perfect supercell's in r²SCAN, with guessed springs for new bonds. Those that a local mode needs were then calculated, by further moves along it, until at least 95% of it lay along calculated moves. That analysis is by our own code. To compare methods, r²SCAN, the screened hybrid HSE06 and the GGAs PBEsol and RPBE were each set to relax the defect in a cell of 64 sites with one k-point, and to move it there along the highest of those modes, up to three (only the highest of a degenerate set), allowing for a small change in their shape. All keep that one lattice. Each method's own would change its values. A stretch's anharmonic levels solve Schrödinger's equation on r²SCAN's curve along that mode alone. That leaves out its coupling to bends, rotation and the neighbours' own motion, which matters most for H between two atoms or in a strong hydrogen bond. There is no dispersion term, spin–orbit coupling, temperature or zero-point expansion of the lattice.", "lab_check": "For modes of H, r²SCAN passed a check against 43 measured lines, mostly stretches, in Si, Ge, III–V and II–VI compounds and oxides. Taking the anharmonic fundamental where one is given, it was 3.3% off on average and 12% at worst, and its changes between defects in one host were 15% off, with the right sign in all 61 that were over 3%. Ten of those stretches have only a harmonic value, which was 5% too high on average. With the same anharmonic shifts, HSE06 was about 4% off (mostly too high), PBEsol 6% (mostly too low) and RPBE 3%. Over both H and heavier atoms, 45 isotope shifts were 4.6% off. Most of the measured lines were read in abstracts, reviews and tables, and no mode in a gap of the host's bands was among them.", "known_error": "No larger cell was tried in this host. In silicon, a cell of this size with this k-mesh mostly gave wavenumbers up to 3% lower than one of 216 sites, and another structure for H beside Pt or Ag. Harder PAW files at 950 eV changed 115 defects' modes by 0.5% on average and 7% at most. Moving every atom changed three defects' by at most 0.2%. A mode near a band's edge can count as local in one cell and not in another, and one can be missed if it's weakly localised, above all in a gap, or if it lies mostly on a displaced neighbour. Under 1,000 cm⁻¹ HSE06's values, which come from its forces, are now and then rough. ", "definitions": "A local mode here lies outside the perfect crystal's phonon bands (over 1% above their top, or in a gap and 2.5% clear of them), and has at least 30% of its kinetic energy on the light atoms and their neighbours. The defect's other atoms may have modes of their own, which are given apart, and only where they were calculated and lie over 2% above the bands. The point group is that of the atoms within about 3 Å of the defect, to 0.05 Å. Modes that it makes degenerate are given as one, at their mean, since the cell's shape and its k-points can split them, and can lower the point group too. Wavenumbers are harmonic unless they're called anharmonic, and are for each element's commonest isotope. Whether a mode shows in infrared absorption or Raman scattering isn't calculated. A light atom's force constants and own wavenumbers are with every other atom held, along its three principal axes, and aren't lines of a spectrum. Its quartiles are those of the wavenumbers among which its kinetic energy along that axis is shared once all atoms move. Inside the host's bands these are rough, since they rest mostly on the perfect crystal's force constants, and are no sharp lines. A small v is a vacancy.", "notes": ["In the search another spin lay within about 0.1 eV, so its spin is undecided."], "structure_in_r²SCAN": {"shape": "One H lies between the sites, with 1 As at 1.51 Å. A 4-fold site of Al is empty, 1.16 Å from the H.", "point_group": "C3v", "atoms_Å": {"H#1": "0.000 0.000 0.000", "As#2": "-0.871 0.869 -0.869", "As#3": "2.075 -2.080 -0.688", "As#4": "-0.683 -2.072 2.070", "As#5": "2.076 0.688 2.079"}, "largest_force_left_eV/Å": 0.007}, "electrons_in_r²SCAN": {"net_spin_μB": 2, "moments_in_the_atoms'_spheres_μB": {"As#3": 0.24, "As#4": 0.23, "As#5": 0.24}, "least_gap_within_one_spin_at_the_k_point_eV": 0.41, "energies_of_other_net_spins_above_it_unrelaxed_with_64_sites_and_one_k_point_eV": {"0 μB, with every electron paired (opposed spins weren't tried, and may lie lower)": 0.33, "4 μB": 2.48}}, "top_of_the_host's_phonon_bands_in_r²SCAN": "404 cm⁻¹, from the force constants of a perfect cell of 216 sites. Those lack the long-range field of the longest longitudinal optical waves, which may lie higher, or in a gap. Without that field a gap among the optical bands can also close, and a mode in it then isn't listed.", "local_modes": [{"r²SCAN_wavenumber_cm⁻¹": 2218, "degeneracy": 1, "lies": "449% above the host's phonon bands", "motion": "It mainly stretches As#2–H#1.", "shares_of_its_kinetic_energy": {"H#1": 0.99}, "moves_for_a_longest_of_1": {"H#1": "0.58 -0.58 0.58"}, "changes_of_bonds_with_those_moves": {"H#1–As#2": 1.01}, "direction_of_H#1's_move": "0° from a ⟨111⟩ direction", "isotopes_in_r²SCAN": [{"change": "D in place of H at H#1", "wavenumber_cm⁻¹": 1579, "shift_cm⁻¹": -639.4, "ratio_of_H's_to_D's": 1.405}], "anharmonic_in_r²SCAN": {"fundamental_cm⁻¹": 2116, "change_from_the_harmonic_%": -4.6, "first_overtone_cm⁻¹": 4126, "fundamental_with_D_cm⁻¹": 1527, "ratio_of_H's_to_D's": 1.385, "change_in_As#2–H#1_in_Å_and_energy_in_eV": ["-0.315 1.554", "-0.157 0.293", "0.000 0.000", "0.157 0.171", "0.315 0.530", "0.472 0.927"]}, "by_method_with_64_sites_and_one_k_point_cm⁻¹": {"r²SCAN": 2180, "HSE06": 2187, "PBEsol": 2026, "RPBE": 2092}, "methods'_range_as_%_of_their_mean": 7.6}, {"r²SCAN_wavenumber_cm⁻¹": 561, "degeneracy": 2, "split_in_this_cell_into_cm⁻¹": [561, 561], "lies": "39% above the host's phonon bands", "motion": "H#1 moves across its bond to As#2: a bend, or wag.", "shares_of_its_kinetic_energy": {"H#1": 0.93}, "isotopes_in_r²SCAN": [{"change": "D in place of H at H#1", "no_value": "It then mixes with other modes, or no longer counts as local."}], "by_method_with_64_sites_and_one_k_point_cm⁻¹": {"r²SCAN": 545, "HSE06": 550, "PBEsol": 494, "RPBE": 515}, "methods'_range_as_%_of_their_mean": 10.6}], "light_atoms_in_r²SCAN": [{"atom": "H#1", "neighbours_Å": {"As#2": 1.506}, "principal_axes": [{"axis": "-0.58 0.58 -0.58", "force_constant_eV/Å²": 18.0, "own_wavenumber_cm⁻¹": 2205, "quartiles_cm⁻¹": [2220, 2220, 2220]}, {"axis": "0.76 0.11 -0.65", "force_constant_eV/Å²": 1.11, "own_wavenumber_cm⁻¹": 548, "quartiles_cm⁻¹": [560, 560, 560]}, {"axis": "0.31 0.81 0.50", "force_constant_eV/Å²": 1.11, "own_wavenumber_cm⁻¹": 548, "quartiles_cm⁻¹": [560, 560, 560]}], "harmonic_zero_point_energy_saved_by_D_meV": 59}], "bonds_by_method_with_64_sites_and_one_k_point_Å": {"H#1–As#2": {"r²SCAN": 1.512, "HSE06": 1.513, "PBEsol": 1.538, "RPBE": 1.528}}, "host_crystal": {"primitive_cell_Å": ["2.8394 -2.8394 0.0000", "-2.8394 0.0000 -2.8393", "2.8394 2.8394 0.0000"], "supercell_matrices": {"64 sites": [[-2, -4, -2], [-2, 0, 2], [-2, 0, -2]]}}, "run_times": ["r²SCAN relaxation, force constants and local modes, in VASP, in the small cell, on a 2×2×2 k-mesh (64 atoms): 2,991 s on 32 vCPUs (Intel Xeon).", "r²SCAN relaxation and displacements, in VASP, in the small cell (64 atoms): 552 s on 16 vCPUs (Intel Xeon).", "HSE06 relaxation and displacements, in VASP, in the small cell (64 atoms): 682 s on 32 vCPUs (Intel Xeon).", "PBEsol relaxation and displacements, in VASP, in the small cell (64 atoms): 339 s on 16 vCPUs (Intel Xeon).", "RPBE relaxation and displacements, in VASP, in the small cell (64 atoms): 230 s on 16 vCPUs (Intel Xeon).", "r²SCAN single point at another spin, in VASP, in the small cell, 2 runs (64 atoms): 97 to 101 s each on 16 vCPUs (AMD EPYC)."]}